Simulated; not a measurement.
{"material": "Fd-3m TiW(110) [bcc (110)] on I4₁/amd HfSiO₄(101)", "family": "metals on semiconductors and insulators", "design": {"substrate": "HfSiO4", "film": "TiW", "fit": 1}, "method": "One abrupt interface between two stoichiometric slabs in vacuum, at 0 K, with the film strained to the substrate. Indices are on the axes of each space group's standard setting. Each crystal was relaxed beforehand in r²SCAN+rVV10 in VASP. The learned potential PET-MAD ranked its faces and endings, and with D3 chose the arrangement, and but for magnetic metals and some other magnets set the film's thinning and inner displacements and each slab's far face, which DFT holds as they are. r²SCAN+rVV10 in our DFT code (PAW, 480 eV, dipole correction) relaxed up to 6 Å on each side of the interface, and the same atoms of each slab alone, for up to three pairs of endings. The values are those of the pair with the highest work of separation less the cost of its two cuts, which is the potential's less what the bare slabs gain in DFT. Band edges are those of the unstrained bulk crystals in HSE06, plus any spin–orbit shift from r²SCAN in VASP, lined up by the atoms' potentials in each slab's middle, and followed to the interface along any field there.", "check_against_measurements": {"summary": "The barriers were compared with published measurements on 249 pairs, whatever face was measured and with a pair's two barriers related by its measured gap, and were 0.45 eV off for electrons and 0.53 for holes (root mean square), with the largest misses on wide gaps. Their differences between two substrates under one metal beat predicting none, though for electrons only narrowly without the gaps of over 5 eV, but those between two metals on one substrate didn't: they were 0.44 eV off against 0.38, though 70% of those measured at 0.2 eV or more had the right sign. The works were compared with those of 62 pairs, mostly from liquid drops on ceramics or glass and then raised by 28% (the median by which the solid metals' calculated surface energies exceed their liquids' measured surface tensions), and were 0.76 J/m² too high on average, most of all on nitrides, SiC and diamond, and their differences were worse than predicting none (1.04 against 0.54 J/m²). The dipole is unchecked. Where two metals' barriers were calculated to differ by 0.65 eV or more, the measured difference was typically a third of that, so a ranking of metals is the calculation's, and may not hold in real contacts. The 25 electron barriers that were calculated at 0.6 eV or less, with 1.5 eV or more for holes, were 0.5 eV too low on average. About a fifth of the library was added after this comparison: most of its magnets, ordered alloys and semimetals, every crystal of over 24 atoms, and those with Pr, Nd or a noble gas. Eleven electron barriers with those metals, seven of them Cr's, were then 0.77 eV off, or 0.43 without Cr on BN, which was 2.2 eV too low. Three more were stopped unfinished.", "properties": {"electron barrier": {"bar": "missed, with an error in a change of substrate of 0.63 eV, against a bar of 0.40 and 1.31 for predicting no change", "least_change_taken_as_resolved": "0.65 eV"}, "hole barrier": {"bar": "missed, with an error in a change of substrate of 0.80 eV, against a bar of 0.40 and 1.71 for predicting no change", "least_change_taken_as_resolved": "0.8 eV"}}, "failed": {"a barrier's change between two metals on one substrate": "an error of 0.44 eV, against a bar of 0.40 and 0.38 for predicting no change", "work of separation": "an error in a change of 1.04 J/m², against a bar of 0.45 and 0.54 for predicting no change"}}, "known_limit": "Against measurements of liquid metals on crystals with a gap, this method's works of separation did worse than predicting no change. They are those of ideal, clean faces, and can be many times the measured ones, above all on diamond, SiC and nitrides.", "warnings": ["TiW is a small ordered cell, which stands for a crystal whose mixed atoms are usually disordered.", "Nothing tests how far the two crystals would react in time, or whether this interface could be grown. Other faces, endings or oxygen contents can give very different values."], "substrate": {"formula": "HfSiO4", "space_group": "I4_1/amd", "lattice_lengths_A": [6.557, 6.557, 5.963], "face": "(101)", "cells_in_the_ending": 1, "outer_planes_before_relaxing": "Hf, O₃ at 0.4 Å, SiO at 1.1 Å, SiO at 2.2 Å", "on_the_relaxed_bare_face": "each element's outermost atom lies at a depth of 0.0 Å for O, 0.2 Å for Hf and 0.8 Å for Si", "hse06_gap_eV": 7.29, "r2scan_rvv10_gap_without_spin_orbit_coupling_eV": 6.06, "spin_orbit_coupling_included": true, "bare_ionisation_energy_eV": 7.26, "bare_electron_affinity_eV": -0.03}, "film": {"formula": "TiW", "space_group": "Fd-3m", "lattice_lengths_A": [6.341, 6.341, 6.341], "face": "(110)", "cells_in_the_ending": 1, "outer_planes_before_relaxing": "Ti₂W₂, Ti₂W₂ at 2.2 Å", "on_the_relaxed_bare_face": "each element's outermost atom lies at a depth of 0.0 Å for Ti and 0.2 Å for W", "note": "The lattice lengths are the unstrained crystal's, and the bare levels the strained film's.", "bare_work_function_eV": 4.67}, "fit": "2 cells of TiW(110) on 2 of HfSiO₄(101), with [001] along [010], in 58.1 Å² and 168 atoms; the film is strained by +3.4% and −1.2% in the plane and −1.3% along its normal", "values": {"electron_barrier_eV": 2.36, "hole_barrier_eV": 4.93, "work_of_separation_J_per_m2": 1.93, "shortest_distance_across_A": 2.07, "interface_dipole_eV": 2.33}, "standard_errors": {}, "definitions": {"electron_barrier_eV": "The substrate's conduction edge less the Fermi level.", "hole_barrier_eV": "The Fermi level less the substrate's valence edge.", "work_of_separation_J_per_m2": "The energy to part the interface into two relaxed slabs, with the film still strained.", "shortest_distance_across_A": "The shortest distance between an atom of the substrate and one of the film.", "interface_dipole_eV": "How far joining raises the film's levels against the substrate's, from where a common vacuum level puts them."}, "search": ["the learned potential PET-MAD, with D3's dispersion, relaxed 32 placings, and has a work of separation of 2.28 J/m² for this one", "HfSiO₄ ends, before relaxing and in one cell of its face, in Hf, O₃ at 0.4 Å, SiO at 1.1 Å, SiO at 2.2 Å", "TiW ends, before relaxing and in one cell of its face, in Ti₂W₂, Ti₂W₂ at 2.2 Å", "TiW's indices are on its ordered cell's axes, and its (110) is the (110) face of its parent bcc"], "other_endings": [], "bonding": "shortest distance across 2.07 Å (Ti–O, the film's atom first); contacts within 1.17 times their covalent radii and 0.7 Å of both atoms' shortest: Ti–O 6.9 per nm² at 2.07–2.21 Å, W–O 3.4 per nm² at 2.32–2.48 Å, W–Hf 6.9 per nm² at 2.77–3.34 Å, Ti–Hf 3.4 per nm² at 2.82–2.89 Å", "structure": {"cell_A": [[-3.9, 5.271, 0.0], [-7.125, -5.271, 0.0], [0.0, 0.0, 48.0]], "symbols": "Hf O O O O Si Si O O O O Hf Hf O O O O Si Si O O O O Hf Hf O O O O Si Si O O O O Hf Hf O O O O Si Si O O O O Hf Hf O O O O Si Si O O O O Hf Hf O O O O Si Si O O O O Hf Hf O O O O Si Si O O O O Hf Hf O O O O Si Si O O O O Hf Hf O O O O Si Si O O O O Hf Hf O O O O Si Si O O O O Hf Ti Ti W W Ti Ti W W Ti Ti W W Ti Ti W W Ti Ti W W Ti Ti W W Ti Ti W W Ti Ti W W Ti Ti W W Ti Ti W W Ti Ti W W Ti Ti W W", "substrate_atoms": 120, "positions_from_the_learned_potential_A": [[-8.14, -1.94, 7.29], [-9.51, -0.5, 7.12], [-7.16, -3.67, 7.12], [-2.64, 2.13, 7.58], [-6.58, -0.79, 7.94], [-5.23, 0.2, 7.86], [-2.56, 2.19, 9.16], [-8.35, -2.1, 9.3], [-5.11, 0.3, 9.54], [-3.82, 2.77, 9.97], [-2.38, 0.81, 9.97], [-6.82, -0.97, 10.25], [-4.12, 1.03, 11.33], [-7.16, -2.73, 11.68], [-8.61, -0.78, 11.68], [-5.86, -0.26, 11.94], [-2.65, 2.11, 12.43], [-8.47, -2.19, 12.45], [-5.72, -0.15, 13.55], [-4.41, 0.81, 13.57], [-8.34, -2.09, 14.06], [-1.51, 0.39, 14.35], [-3.97, 3.71, 14.35], [-2.96, 1.89, 14.66], [-7.33, -1.35, 15.76], [-3.27, 0.15, 16.07], [-4.71, 2.1, 16.07], [-1.96, 2.63, 16.35], [-5.88, -0.27, 16.84], [-4.58, 0.69, 16.86], [-8.94, -2.54, 17.97], [-7.64, -1.57, 17.99], [-4.44, 0.8, 18.48], [-3.12, 3.28, 18.76], [-1.68, 1.33, 18.76], [-6.19, -0.5, 19.07], [-3.43, 1.54, 20.17], [-6.5, -2.24, 20.48], [-7.94, -0.29, 20.48], [-5.18, 0.24, 20.76], [-1.98, 2.61, 21.25], [-7.8, -1.69, 21.27], [-5.04, 0.35, 22.38], [-3.74, 1.31, 22.4], [-7.68, -1.6, 22.9], [-0.86, 0.87, 23.15], [-3.32, 4.2, 23.15], [-2.29, 2.39, 23.47], [-6.66, -0.86, 24.55], [-2.53, 0.68, 25.0], [-4.01, 2.67, 25.01], [-8.41, -2.19, 25.21], [-5.14, 0.28, 25.53], [-3.84, 1.25, 25.78], [-8.29, -2.11, 26.84], [-7.0, -1.11, 26.79], [-3.8, 1.27, 27.41], [-9.56, -1.5, 27.61], [-8.02, -3.49, 27.64], [-5.56, 0.03, 27.61], [-6.52, 3.33, 7.29], [-3.99, -0.5, 7.12], [-5.54, 1.6, 7.12], [-8.15, 2.13, 7.58], [-1.06, -0.79, 7.94], [-10.75, 0.2, 7.86], [-4.17, -3.08, 9.16], [-2.84, -2.1, 9.3], [-6.72, -4.97, 9.54], [-5.44, -2.5, 9.97], [-7.89, 0.81, 9.97], [-1.31, -0.97, 10.25], [-5.74, -4.24, 11.33], [-5.55, 2.54, 11.68], [-3.1, -0.78, 11.68], [-0.35, -0.26, 11.94], [-8.17, 2.11, 12.43], [-2.96, -2.19, 12.45], [-4.11, 5.12, 13.55], [-6.03, -4.46, 13.57], [-2.82, -2.09, 14.06], [-7.02, 0.39, 14.35], [-5.58, -1.56, 14.35], [-4.58, -3.38, 14.66], [-1.82, -1.35, 15.76], [-8.78, 0.15, 16.07], [-6.33, -3.17, 16.07], [-3.57, -2.64, 16.35], [-4.27, 5.0, 16.84], [-6.19, -4.58, 16.86], [-3.43, -2.54, 17.97], [-2.13, -1.57, 17.99], [-6.05, -4.47, 18.48], [-4.74, -1.99, 18.76], [-7.19, 1.33, 18.76], [-0.68, -0.5, 19.07], [-5.04, -3.73, 20.17], [-4.88, 3.03, 20.48], [-2.43, -0.29, 20.48], [-6.8, -5.03, 20.76], [-7.49, 2.61, 21.25], [-2.29, -1.69, 21.27], [-6.66, -4.92, 22.38], [-5.35, -3.96, 22.4], [-2.18, -1.61, 22.91], [-6.35, 0.89, 23.17], [-4.91, -1.07, 23.17], [-7.81, 2.38, 23.48], [-1.16, -0.85, 24.49], [-8.06, 0.67, 24.92], [-5.6, -2.64, 24.93], [-2.84, -2.05, 25.37], [-10.68, 0.25, 25.5], [-9.36, 1.22, 25.7], [-2.88, -2.06, 27.0], [-1.62, -1.13, 27.48], [-9.25, 1.27, 27.32], [-4.19, -1.5, 27.77], [-6.58, 1.78, 27.72], [-10.94, -0.04, 27.58], [-8.1, 0.23, 40.87], [-8.86, -2.46, 40.88], [-6.94, -5.05, 40.71], [-6.12, -2.44, 40.71], [-7.9, -3.75, 38.63], [-5.15, -3.75, 38.63], [-7.1, -1.11, 38.67], [-9.85, -1.12, 38.67], [-8.07, 0.21, 36.43], [-8.88, -2.43, 36.43], [-6.93, -5.06, 36.43], [-6.12, -2.43, 36.43], [-7.91, -3.75, 34.21], [-5.15, -3.75, 34.2], [-7.1, -1.12, 34.25], [-9.87, -1.11, 34.22], [-8.09, 0.21, 32.0], [-8.91, -2.44, 32.01], [-6.95, -5.08, 31.98], [-6.11, -2.46, 32.02], [-7.95, -3.69, 29.72], [-5.12, -3.79, 29.41], [-7.04, -1.05, 30.07], [-9.86, -1.18, 29.9], [-4.53, 2.87, 40.87], [-5.3, 0.18, 40.88], [-3.38, -2.42, 40.71], [-2.56, 0.19, 40.71], [-4.34, -1.11, 38.63], [-1.59, -1.11, 38.63], [-3.54, 1.53, 38.67], [-6.29, 1.52, 38.67], [-4.51, 2.84, 36.43], [-5.32, 0.21, 36.43], [-3.37, -2.43, 36.43], [-2.56, 0.21, 36.43], [-4.33, -1.12, 34.24], [-1.59, -1.11, 34.21], [-3.54, 1.52, 34.22], [-6.3, 1.53, 34.24], [-4.52, 2.84, 31.99], [-5.3, 0.18, 32.09], [-3.35, -2.43, 32.01], [-2.57, 0.21, 31.95], [-4.35, -1.14, 29.86], [-1.59, -1.12, 29.68], [-3.6, 1.44, 29.73], [-6.29, 1.51, 29.93]], "relaxed_positions_A": [[-8.14, -1.94, 7.29], [-9.51, -0.5, 7.12], [-7.16, -3.67, 7.12], [-2.64, 2.13, 7.58], [-6.58, -0.79, 7.94], [-5.23, 0.2, 7.86], [-2.56, 2.19, 9.16], [-8.35, -2.1, 9.3], [-5.11, 0.3, 9.54], [-3.82, 2.77, 9.97], [-2.38, 0.81, 9.97], [-6.82, -0.97, 10.25], [-4.12, 1.03, 11.33], [-7.16, -2.73, 11.68], [-8.61, -0.78, 11.68], [-5.86, -0.26, 11.94], [-2.65, 2.11, 12.43], [-8.47, -2.19, 12.45], [-5.72, -0.15, 13.55], [-4.41, 0.81, 13.57], [-8.34, -2.09, 14.06], [-1.51, 0.39, 14.35], [-3.97, 3.71, 14.35], [-2.96, 1.89, 14.66], [-7.33, -1.35, 15.76], [-3.27, 0.15, 16.07], [-4.71, 2.1, 16.07], [-1.96, 2.63, 16.35], [-5.88, -0.27, 16.84], [-4.58, 0.69, 16.86], [-8.94, -2.54, 17.97], [-7.64, -1.57, 17.99], [-4.44, 0.8, 18.48], [-3.12, 3.28, 18.76], [-1.68, 1.33, 18.76], [-6.19, -0.5, 19.07], [-3.43, 1.54, 20.17], [-6.5, -2.24, 20.48], [-7.94, -0.29, 20.48], [-5.18, 0.24, 20.76], [-1.98, 2.61, 21.25], [-7.8, -1.69, 21.27], [-5.04, 0.35, 22.38], [-3.74, 1.31, 22.4], [-7.67, -1.6, 22.89], [-0.86, 0.87, 23.13], [-3.31, 4.2, 23.13], [-2.28, 2.39, 23.5], [-6.66, -0.87, 24.58], [-2.56, 0.67, 24.92], [-4.02, 2.65, 24.93], [-8.39, -2.23, 25.21], [-5.18, 0.26, 25.48], [-3.88, 1.23, 25.71], [-8.25, -2.11, 26.85], [-6.96, -1.11, 26.75], [-3.83, 1.28, 27.31], [-9.54, -1.48, 27.54], [-7.97, -3.48, 27.68], [-5.53, 0.07, 27.64], [-6.52, 3.33, 7.29], [-3.99, -0.5, 7.12], [-5.54, 1.6, 7.12], [-8.15, 2.13, 7.58], [-1.06, -0.79, 7.94], [-10.75, 0.2, 7.86], [-4.17, -3.08, 9.16], [-2.84, -2.1, 9.3], [-6.72, -4.97, 9.54], [-5.44, -2.5, 9.97], [-7.89, 0.81, 9.97], [-1.31, -0.97, 10.25], [-5.74, -4.24, 11.33], [-5.55, 2.54, 11.68], [-3.1, -0.78, 11.68], [-0.35, -0.26, 11.94], [-8.17, 2.11, 12.43], [-2.96, -2.19, 12.45], [-4.11, 5.12, 13.55], [-6.03, -4.46, 13.57], [-2.82, -2.09, 14.06], [-7.02, 0.39, 14.35], [-5.58, -1.56, 14.35], [-4.58, -3.38, 14.66], [-1.82, -1.35, 15.76], [-8.78, 0.15, 16.07], [-6.33, -3.17, 16.07], [-3.57, -2.64, 16.35], [-4.27, 5.0, 16.84], [-6.19, -4.58, 16.86], [-3.43, -2.54, 17.97], [-2.13, -1.57, 17.99], [-6.05, -4.47, 18.48], [-4.74, -1.99, 18.76], [-7.19, 1.33, 18.76], [-0.68, -0.5, 19.07], [-5.04, -3.73, 20.17], [-4.88, 3.03, 20.48], [-2.43, -0.29, 20.48], [-6.8, -5.03, 20.76], [-7.49, 2.61, 21.25], [-2.29, -1.69, 21.27], [-6.66, -4.92, 22.38], [-5.35, -3.96, 22.4], [-2.17, -1.6, 22.9], [-6.36, 0.9, 23.14], [-4.91, -1.08, 23.14], [-7.8, 2.38, 23.52], [-1.16, -0.84, 24.51], [-8.08, 0.66, 24.9], [-5.6, -2.67, 24.91], [-2.83, -2.03, 25.39], [-10.7, 0.24, 25.52], [-9.38, 1.2, 25.72], [-2.87, -2.04, 27.04], [-1.63, -1.12, 27.54], [-9.25, 1.27, 27.33], [-4.2, -1.48, 27.79], [-6.6, 1.77, 27.69], [-10.91, -0.06, 27.68], [-8.1, 0.25, 40.93], [-8.86, -2.44, 40.93], [-6.94, -5.04, 40.76], [-6.12, -2.43, 40.76], [-7.91, -3.73, 38.68], [-5.15, -3.73, 38.68], [-7.11, -1.09, 38.73], [-9.85, -1.1, 38.73], [-8.08, 0.22, 36.48], [-8.88, -2.42, 36.48], [-6.93, -5.05, 36.48], [-6.13, -2.42, 36.48], [-7.91, -3.74, 34.25], [-5.16, -3.73, 34.28], [-7.11, -1.1, 34.31], [-9.86, -1.09, 34.29], [-8.11, 0.24, 32.06], [-8.91, -2.4, 32.09], [-6.94, -5.05, 32.04], [-6.12, -2.44, 32.09], [-7.93, -3.57, 29.75], [-5.05, -3.81, 29.42], [-7.07, -1.01, 30.14], [-9.82, -1.14, 29.99], [-4.54, 2.88, 40.93], [-5.3, 0.19, 40.93], [-3.38, -2.4, 40.76], [-2.56, 0.21, 40.76], [-4.34, -1.1, 38.68], [-1.59, -1.1, 38.68], [-3.54, 1.54, 38.73], [-6.29, 1.53, 38.73], [-4.51, 2.86, 36.48], [-5.32, 0.22, 36.48], [-3.37, -2.42, 36.48], [-2.57, 0.22, 36.48], [-4.34, -1.12, 34.29], [-1.59, -1.09, 34.27], [-3.53, 1.53, 34.29], [-6.3, 1.54, 34.3], [-4.51, 2.84, 32.05], [-5.3, 0.19, 32.15], [-3.36, -2.42, 32.07], [-2.57, 0.23, 32.04], [-4.35, -1.15, 29.89], [-1.6, -1.12, 29.75], [-3.63, 1.49, 29.99], [-6.29, 1.52, 29.98]], "largest_force_eV_per_A": 0.056}, "run_times": ["structure search with the learned potential PET-MAD and D3 (168 atoms): 290 s on 16 vCPUs (Intel Xeon).", "r²SCAN+rVV10 potentials and edges of a bulk crystal in our DFT code (12 atoms): 7 s on 16 vCPUs (AMD EPYC).", "HSE06 band edges of a bulk crystal in our DFT code (12 atoms): 29 s on 16 vCPUs (Intel Xeon).", "r²SCAN+rVV10 relaxation of a slab in our DFT code, 3 runs (48 to 168 atoms): 66 to 1,456 s each on 16 vCPUs (AMD EPYC).", "r²SCAN+rVV10 single point of a slab in our DFT code (168 atoms): 284 s on 60 vCPUs (Intel Xeon).", "r²SCAN+rVV10 single point of a slab in our DFT code, 2 runs (48 to 120 atoms): 74 to 147 s each on 16 vCPUs (AMD EPYC)."]}